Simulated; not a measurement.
{"formula": "RaSr3Sn4O12", "space_group": "Amm2", "property": "orbital make-up of the electronic states", "method": {"name": "r²SCAN, with Löwdin's projections of the states", "program": "our DFT code", "known_error": "In our tests on 61 crystals, our DFT code and VASP agreed within 0.05 eV on a centre and 1 point on a share nine times in ten, but another choice of orbitals often changes a share by 10 to 60% of itself, and typically moves a centre by 0.1 eV, or by 0.3 for an early metal's d and 0.7 for a metal's p."}, "notes": ["Our DFT code projects the states on free atoms' orbitals, made orthogonal by Löwdin's method, and our own script averages over energy, so counts and shares are approximate.", "A shell's centre is the mean energy of the middle 80% of its filled states, over all its element's atoms, and its marks are the means around their 10% and 90% points. Its count includes its share of the bonds, so a formally empty shell has one too.", "What a shell has below the lowest energy that is counted, as in the 2s bands of N, O and F, is left out, so its count can be short.", "Energies are from the valence-band top, and states are counted down to −12 eV, or −17 for Sn 5s. A shell may have gaps between its marks, so its centre is a mean and needn't be a level. Weight in a distant band can pull a mark far out, and the centre too.", "The shares of the highest filled and the lowest empty state are means over any states that are degenerate with them. Those within 0.3 eV can differ, since a flatter band nearby can outweigh that state.", "The rest of the states lies in shells that aren't named, such as most elements' outer s, or in no orbital, as between the atoms. Most metals' empty p shells aren't projected on, so their neighbours' counts and shares take in part of that weight.", "The empty d shells of Ra and Sr are projected on for the shares, and not for the counts.", "The d shells of Ra and Sr are wide enough to take in part of the neighbours' states, so their weight in the filled states can be too high.", "These states are calculated without spin–orbit coupling, which would split Sn 5p.", "The remaining notes are on the crystal's structure and ground state.", "Nearly all the compounds of Ra from which the hull is built are copies of like elements' compounds, so a missing competing phase is likelier than usual.", "The gap of an oxide of Zn, Cd, In or tetravalent Sn in r²SCAN is often half the real one."], "values": {"filled_shells": {"Sn 5s": {"electrons_per_atom": 0.6, "centre_eV": -6.57, "lower_mark_eV": -9.4, "upper_mark_eV": -4.1}, "Sn 5p": {"electrons_per_atom": 0.9, "centre_eV": -3.72, "lower_mark_eV": -6.0, "upper_mark_eV": -1.8}, "O 2p": {"electrons_per_atom": 5.2, "centre_eV": -1.68, "lower_mark_eV": -4.8, "upper_mark_eV": -0.4}}, "shares_within_0.3_eV_of_the_valence_band_top_percent": {"O 2p": 95, "Sr 4d": 1, "the rest": 2}, "shares_within_0.3_eV_of_the_conduction_band_bottom_percent": {"Sn 5s": 50, "O 2p": 18, "Sn 5p": 1, "Sr 4d": 1, "the rest": 31}, "shares_of_the_highest_filled_state_percent": {"O 2p": 98, "Sr 4d": 1, "the rest": 1}, "shares_of_the_lowest_empty_state_percent": {"Sn 5s": 50, "O 2p": 16, "Sr 4d": 1, "the rest": 33}}, "structure": {"cell": {"a": 8.135, "b": 8.132, "c": 8.238}, "sites": [["Ra", "2a", 0, 0, 0], ["Sr", "2a", 0, 0, 0.4985], ["Sr", "2b", 0.5, 0, 0.0076], ["Sr", "2b", 0.5, 0, 0.5109], ["Sn", "8f", 0.2536, 0.2493, 0.7537], ["O", "4c", 0.2143, 0, 0.7266], ["O", "4c", 0.2919, 0, 0.267], ["O", "4d", 0, 0.2161, 0.2661], ["O", "4e", 0.5, 0.2037, 0.7543], ["O", "8f", 0.2613, 0.236, 0.0037]], "relaxed_in": "r²SCAN", "starting_structure": "a guess, made by putting other elements into another crystal's structure, with its cell estimated from like compounds, by learned potentials and a fit to DFT's volumes"}, "ground_state": {"method": "r²SCAN", "program": "our DFT code", "energy_above_hull_meV_per_atom": 17, "magnetic_order": "none"}, "notes_on_the_results": {"notes": ["The remaining notes are on the crystal's structure and ground state.", "The crystal's relaxation began in space group Pm with 20 atoms in the primitive cell, and ended within 0.03 Å of the higher symmetry of space group Amm2."]}, "run_times": {"this_property": ["Our DFT code, r²SCAN single point with density of states, 2 runs (20 atoms, 75 k-points, 700-point k-mesh for the density of states): 2.6 to 3.4 min each on 16 vCPUs (Intel Xeon).", "Of these, the runs added for the analysis of the shells (methods run: r²SCAN) used 55 vCPU-minutes.", "Of these, the runs added for the analysis of the band edges (methods run: r²SCAN) used 42 vCPU-minutes.", "A calculation may also rest on runs that weren't added for it."]}}